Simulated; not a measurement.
{"formula": "Fr3AuSe2", "space_group": "R-3c", "property": "relaxed structure and formation energy", "method": {"name": "r²SCAN+rVV10", "program": "dft", "known_error": "On compounds with a large volume per atom in our tests, it missed measured formation enthalpies by 0.06 eV per atom and volumes by 1.7% on average."}, "notes": ["A learned potential took the relaxation's first steps, and DFT finished it. No distortion of lower symmetry was looked for, except any that an order of spins or orbitals brings, so the crystal may be unstable against one.", "The values with spin–orbit coupling rest on a further run, with no atom moved. All the others leave it out.", "The hull is built from a list of measured and predicted phases of these elements, in the same method. Most of those were relaxed by a learned potential and then loosely by DFT, which in a few left the potential's cell as it was.", "The formation energy is relative to bcc Fr (a calculated form, as the solid has never been made), fcc Au and trigonal Se.", "Our list of phases has no other structure of this formula, so none was compared.", "Nearly all the compounds of Fr from which the hull is built are copies of like elements' compounds, so a missing competing phase is likelier than usual.", "Francium has no stable isotope, so this crystal is radioactive.", "The gap in r²SCAN+rVV10 is typically 20 to 30% too narrow, by our tests."], "values": {"formation_energy_eV_per_atom": -1.057, "energy_above_hull_meV_per_atom": 0, "band_gap_eV": 1.81, "gap_is_direct": true, "least_direct_gap_eV": 1.81, "density_g_per_cm3": 6.28, "volume_Å3_per_atom": 45.11, "magnetic_order": "none", "formation_energy_with_spin_orbit_eV_per_atom": -1.057, "band_gap_with_spin_orbit_eV": 1.71, "least_direct_gap_with_spin_orbit_eV": 1.71, "dimensions_of_bonding": 3, "is_polar": false, "nearest_neighbours_Å": {"Au–Se": 2.43, "Fr–Se": 3.65}, "neighbours": {"Fr": "4 Se (2 at 3.65 and 2 at 3.70 Å) [FrSe₄, with angles of 78, 107, 110 and 126°]", "Au": "2 Se at 2.43 Å (180° apart)", "Se": "1 Au at 2.43 Å and 6 Fr (3 at 3.65 and 3 at 3.70 Å)"}, "shortest_distances_of_other_pairs_Å": {"Fr–Au": 3.89}, "lowest_mixture_of_other_formulas": [{"formula": "Fr2Se", "space_group": "Pnma", "share_of_atoms": 0.5, "formation_energy_eV_per_atom": -1.234, "structure_is_by_analogy": true}, {"formula": "FrAuSe", "space_group": "Pmma", "share_of_atoms": 0.5, "formation_energy_eV_per_atom": -0.816, "structure_is_by_analogy": true}], "energy_above_that_mixture_meV_per_atom": -32}, "structure": {"cell": {"a": 9.914, "c": 19.077}, "sites": [["Fr", "18e", 0.2886, 0, 0.25], ["Au", "6b", 0, 0, 0], ["Se", "12c", 0, 0, 0.1275]], "relaxed_in": "r²SCAN+rVV10", "before_relaxation": {"source": "a guess, made by putting other elements into another crystal's structure, with its cell estimated from like compounds, by learned potentials and a fit to DFT's volumes", "space_group": "R-3c", "cell": {"a": 10.132, "c": 18.903}, "sites": [["Fr", "18e", 0.2965, 0, 0.25], ["Au", "6b", 0, 0, 0], ["Se", "12c", 0, 0, 0.131]]}}, "notes_on_the_results": {"notes": ["The relaxed crystal is itself among the listed phases, one built by analogy with a form of K₃AuSe₂.", "No moments survive from a start with parallel spins.", "The band gap is direct, at Γ."]}, "run_times": {"relaxation_and_ground_state": ["The learned potential PET-MAD, first guess at the structure, which DFT may not use (12 atoms): 14 s on 4 vCPUs (Intel Xeon).", "r²SCAN+rVV10 single point, 2 runs (12 atoms): 69 s (16 k-points) and 71 s (3×3×3 k-mesh, spin-polarised) on 4 vCPUs (Intel Xeon).", "r²SCAN+rVV10 relaxation, 2 runs (12 atoms): 18 s (80 k-points, 2 steps) and 30 s (3×3×3 k-mesh, 6 steps) on 16 vCPUs (AMD EPYC).", "r²SCAN+rVV10 single point with band energies (12 atoms, 3×3×3 k-mesh, bands at 35 k-points): 13 s on 16 vCPUs (AMD EPYC).", "r²SCAN+rVV10 single point with band energies (12 atoms, 3×3×3 k-mesh, bands at 3 k-points): 66 s on 4 vCPUs (Intel Xeon).", "r²SCAN+rVV10+SOC single point with band energies (12 atoms, 16 k-points, bands at 8 k-points): 2.0 min on 16 vCPUs (Intel Xeon).", "Together these used 64 vCPU-minutes."]}}